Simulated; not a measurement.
{"series": "Paramagnetic Mn on a site of a group-IV crystal, at the charge 0, with S = 3/2", "what_changes": "the host or the site, and with them perhaps the atom that holds the spin", "about": "These values are gathered from the members' own records, and the series may have further members that aren't given here. A pair of members is compared in the methods that have both. The methods disagree on it if two put it in opposite orders, each by more than any stated margin, and it's otherwise too close to tell if one is within that margin. Signs are counted likewise. A percentage is null where the mean size is within the margin. Agreement between methods doesn't show that they're right.", "quantities": [{"quantity": "the isotropic hyperfine coupling of ⁵⁵Mn, in MHz", "methods_and_checks": ["These are calculated by DFT in VASP, in HSE06, a dielectric-dependent PBE0, r²SCAN and PBEsol, all at HSE06's static structure, with no spin–orbit coupling. Even in the hybrids, a small isotropic part can be off by tens of per cent or more for that reason, as each record's tests on radicals show. Each cell has one k-point. For the same spin density a coupling goes as 1/S. Against measured couplings, HSE06's median error in size was 7% for nuclei other than transition-metal guests' own, which passed our check, and 39% for those, which missed it: d³ and d⁵ ions were too small, and the d⁷ and d⁸ ions of Co, Ni and Cu too large."], "members": [{"member": "Mn_Si(0) in 3C-SiC", "note": "its own record has a further note", "HSE06": -66.9, "DD-PBE0": -66.5, "PBEsol": -59.6}, {"member": "Mn_Si(0) in 4H-SiC", "note": "on the hexagonal site of Si; has opposed spins", "HSE06": -69.6, "DD-PBE0": -69.0, "PBEsol": -66.5}, {"member": "Mn_Si(0) in SiGe, ordered as zinc blende (the real alloy is random)", "note": "its one k-point may be rough; has opposed spins", "HSE06": -53.5, "DD-PBE0": -42.1, "PBEsol": -38.0}, {"member": "Mn_Si(0) in silicon", "note": "has opposed spins", "HSE06": -46.3, "DD-PBE0": -37.9, "PBEsol": -34.0}]}, {"quantity": "the net spin in the space that is nearer to the guest than to any other atom, in electrons", "methods_and_checks": ["These are calculated by DFT in VASP, in HSE06, a dielectric-dependent PBE0, r²SCAN and PBEsol, all at HSE06's static structure, with no spin–orbit coupling. Even in the hybrids, a small isotropic part can be off by tens of per cent or more for that reason, as each record's tests on radicals show. Each cell has one k-point. For the same spin density a coupling goes as 1/S. Against measured couplings, HSE06's median error in size was 7% for nuclei other than transition-metal guests' own, which passed our check, and 39% for those, which missed it: d³ and d⁵ ions were too small, and the d⁷ and d⁸ ions of Co, Ni and Cu too large."], "members": [{"member": "Mn_Si(0) in 3C-SiC", "note": "its own record has a further note", "HSE06": 3.329, "DD-PBE0": 3.088, "r²SCAN": 3.0, "PBEsol": 2.575}, {"member": "Mn_Si(0) in 4H-SiC", "note": "on the hexagonal site of Si; has opposed spins", "HSE06": 3.383, "DD-PBE0": 3.134, "r²SCAN": 3.046, "PBEsol": 2.745}, {"member": "Mn_Si(0) in SiGe, ordered as zinc blende (the real alloy is random)", "note": "its one k-point may be rough; has opposed spins", "HSE06": 4.318, "DD-PBE0": 3.971, "r²SCAN": 4.068, "PBEsol": 3.692}, {"member": "Mn_Si(0) in silicon", "note": "has opposed spins", "HSE06": 4.147, "DD-PBE0": 3.761, "r²SCAN": 3.834, "PBEsol": 3.419}], "agreement": {"margin": 0.02, "all methods": {"on_each_member's_sign": {"agree": 4, "disagree": 0}, "on_each_pair's_order": {"agree": 6, "disagree": 0}}, "DD-PBE0 against HSE06": {"on_each_member's_sign": {"agree": 4, "disagree": 0}, "on_each_pair's_order": {"agree": 6, "disagree": 0}, "mean_difference": -0.306, "mean_absolute_difference_as_percent_of_the_mean_size": 8.1, "mean_absolute_difference_in_changes_between_members_as_percent_of_their_mean_size": 14.3}, "r²SCAN against HSE06": {"on_each_member's_sign": {"agree": 4, "disagree": 0}, "on_each_pair's_order": {"agree": 6, "disagree": 0}, "mean_difference": -0.307, "mean_absolute_difference_as_percent_of_the_mean_size": 8.1, "mean_absolute_difference_in_changes_between_members_as_percent_of_their_mean_size": 7.4}, "PBEsol against HSE06": {"on_each_member's_sign": {"agree": 4, "disagree": 0}, "on_each_pair's_order": {"agree": 6, "disagree": 0}, "mean_difference": -0.686, "mean_absolute_difference_as_percent_of_the_mean_size": 18.1, "mean_absolute_difference_in_changes_between_members_as_percent_of_their_mean_size": 12.7}}}]}